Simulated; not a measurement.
{"reaction": "SiH2I2 + SiH2Cl2 → SiHCl2SiHI2 + H2", "what": "Silylation in the gas: the SiHCl2 of SiH2Cl2 takes the place of H on Si, and that leaves with its H.", "about": "One reaction of two uncharged molecules in the gas. The first is a precursor for atomic layer or chemical vapour deposition, a fragment of one or the product of its earlier exchanges, and the other a co-reactant, etchant, by-product or radical that it may meet. Such reactions run where doses overlap, and are only analogues of those on a surface. The reaction was listed by rule, so the same pair may react faster in another way, and its molecules may never have been made. Each is taken as a monomer, though some, such as BH3 and many of Al's, dimerise. Formulas show which atoms are joined, and no multiple bonds.", "method": {"program": "PySCF 2.15.1, in Gaussian basis sets with density fitting. Elements beyond Kr have scalar-relativistic core potentials, and lighter ones no relativity.", "search": "The learned potential OrbMol-v2 searched each molecule's shapes, conformers and spins. It sought the path from random guesses with the bonds half made, and by drawing the free molecules together, and followed each saddle down on both sides. Isomers of one complex are taken to interconvert freely.", "structures": "The lowest few forms of each molecule and the lowest path's saddles were relaxed in ωB97X-D3(BJ), in def2-TZVP with def2-SVP on C and H. So were that path's intermediates, and the reactants' complex and the deepest one where the potential binds them by over 34 kJ/mol, in one whole spin. That functional also gave the harmonic vibrations (by finite differences), the dipoles, the Mayer bond orders and the Hirshfeld charges, whose free atoms are spherical, spin-restricted Hartree–Fock ones.", "energies": "Single points on those structures in def2-TZVPD, with no counterpoise correction. ωB97M-V is the main method, and each molecule has the spin that is lowest in it. Open shells are unrestricted, and so is a singlet saddle, pair's complex or molecule with a partly filled d shell, where ωB97X-D3(BJ) finds that lower. Those states were tested for stability only in that functional, from which the others start. The d⁰ molecules of Cr, Ru and Os were tested too, unless a doubt says otherwise, but are taken as open shells only where all four functionals prefer that by 8 kJ/mol or more, since exact exchange favours it. Other singlet molecules are restricted and untested. r²SCAN has no exact exchange, and usually puts barriers too low. Spin–orbit coupling is left out, but for the levels of free O, OH and halogen atoms, which are from separate first-order PBE0 runs in our DFT code.", "CCSD(T)": "On restricted Hartree–Fock orbitals with a frozen core, in def2-TZVPP, plus MP2's change on going to def2-QZVPP. It isn't extrapolated to a complete basis. Transition metals' outer s and p shells, and the d shells of Ga to Br and In to I, are correlated in these valence bases with no counterpoise correction, which overbinds their saddles and complexes (by up to 26 kJ/mol, or 39%, in a few tests in MP2).", "thermal_terms": "Ideal gases at 1 bar, of rigid rotors with unscaled harmonic vibrations, each in one conformer. The entropy of modes under about 100 cm⁻¹ is damped by Grimme's formula. All the methods share these terms.", "rates": "Transition-state theory from the free reactants over each saddle, with Eckart's tunnelling. That is in series with their meeting, as hard spheres 5 Å across, and with the products' parting, by detailed balance with such a meeting (or for a single product, with its falling apart at kT/h). They're forward rates, in the limit of high pressure, with any complex in a steady state. An error of 10 kJ/mol changes one eightfold at 300 °C. The shared entropies' error can be tenfold too, and isn't in the spread."}, "known_errors": ["Against measurements on small molecules, ωB97M-V missed three of our five marks. Its reaction enthalpies are off by 7 kJ/mol on average (8%) in 27 cases with no transition metal, which passed, and by 20 (24%) in 14 with one, which missed. Its 16 rates of abstraction are off threefold on average, which passed. Its 12 other rates are off twentyfold, and their changes between like cases by 106%, which missed. The worst are its only two of transition metals: Ti(NMe2)4 with NH3 is ten million times too slow, for no known reason, and Fe(CO)4 with H2, which changes spin, 20,000 times too fast. Its 20 activation energies are off by 7 kJ/mol (42%), which missed. In that order CCSD(T), which lacks that Ti case, is off by 6%, 16%, elevenfold, eightfold and 21%. Four more cases have no calculated rate. Nearly all the rates are of silanes and germanes, and none is of Mo, W, Ru, Rh or Ir, nor of an exchange between centres, a silylation, an addition to an oxo or a transfer of O.", "In 47 random cases with a rate, most of them small, a separate search from other random starts gave one over ten times higher in 1 (2%), by 300,000 times, and over ten times lower in 2.", "DFT refines only the potential's lowest saddle for a stage, unless that fails. "], "molecules": {"SiH2I2": {"spin": "singlet", "reacting_bonds": ["Si–H 1.48 Å, order 0.94"], "charges_e": ["Si +0.24"], "dipole_D": 0.84, "symmetry_number": 2}, "SiH2Cl2": {"spin": "singlet", "reacting_bonds": ["H–Si 1.47 Å, order 0.94"], "dipole_D": 1.23, "symmetry_number": 2}, "SiHCl2SiHI2": {"spin": "singlet", "reacting_bonds": ["Si–Si 2.31 Å, order 0.91"], "charges_e": ["Si +0.15"], "dipole_D": 0.48, "symmetry_number": 1}, "H2": {"spin": "singlet", "reacting_bonds": ["H–H 0.76 Å, order 1.00"], "dipole_D": 0.0, "symmetry_number": 2}}, "reaction_enthalpy_at_298_K_kJ_mol": {"ωB97M-V": 11.0, "PW6B95-D3(BJ)": 0.8, "PBE0-D3(BJ)": -3.9, "r²SCAN-D4": 0.3, "CCSD(T)": 6.5, "range": "14.9 kJ/mol, of values near zero", "signs": "differ"}, "of_which_zero_point_kJ_mol": -14.6, "reaction_entropy_at_298_K_J_mol_K": -41.8, "ωB97M-V_reaction_free_energy_at_1_bar_kJ_mol": {"100 °C": 27.5, "200 °C": 32.5, "300 °C": 37.4, "400 °C": 42.1}, "paths": [{"whole_spin": "singlet", "tries": 192, "path": "The lowest found. A lower one may exist.", "stages": [{"saddle_between": "the reactants' complex and the products' complex, by descents in DFT", "imaginary_mode_cm-1": "1257i", "enthalpy_over_the_free_reactants_at_298_K_kJ_mol": {"ωB97M-V": 267.2, "PW6B95-D3(BJ)": 248.6, "PBE0-D3(BJ)": 231.4, "r²SCAN-D4": 236.2, "CCSD(T)": 270.3, "range": "38.9 kJ/mol, 16% of their mean size", "signs": "agree"}, "of_which_zero_point_kJ_mol": -4.5, "entropy_at_298_K_J_mol_K": -159.8, "parting": ["Si–H 1.94 Å, order 0.19", "H–Si 1.69 Å, order 0.44"], "forming": ["Si–Si 2.57 Å, order 0.60", "H–H 0.99 Å, order 0.37"], "other_bonds_between_the_two": ["H–Si 1.61 Å, order 0.36"], "charge_on_the_first_reactants_atoms_e": -0.04, "structure_Å": "I 0.00 0.00 0.00; Si -1.40 0.19 -1.96; H -3.25 -0.17 -2.42; H -0.56 -0.15 -3.14; I -2.12 2.50 -2.21; Cl -5.15 -2.37 -1.08; Si -3.38 -1.28 -1.27; H -3.36 -0.46 -0.05; H -4.23 -0.34 -2.39; Cl -2.11 -2.84 -1.68"}]}], "rates": {"°C": [100, 200, 300, 400], "log10_rate_constant_cm3_per_molecule_and_s": {"ωB97M-V": [-51.7, -44.0, -38.9, -35.3], "PW6B95-D3(BJ)": [-49.2, -42.0, -37.2, -33.8], "PBE0-D3(BJ)": [-46.7, -40.1, -35.6, -32.5], "r²SCAN-D4": [-47.4, -40.6, -36.1, -32.9], "CCSD(T)": [-52.2, -44.3, -39.2, -35.5], "range": [5.5, 4.2, 3.6, 3.0]}, "ωB97M-V_log10_chance_per_collision": [-42.2, -34.5, -29.4, -25.8], "ωB97M-V_limited_at_300_°C_by": "a saddle", "ωB97M-V_tunnelling_factor_at_the_highest_saddle": [3.5, 2.0, 1.6, 1.4]}, "run_times": ["search over shapes, conformers and spins, with the learned potential OrbMol-v2, 4 runs (2 to 8 atoms): 12 to 23 s each on 4 vCPUs (AMD EPYC, Intel Xeon).", "ωB97X-D3(BJ) relaxations and vibrations, and single points in four functionals, in PySCF, 3 runs (2 to 5 atoms): 8 to 118 s each on 4 vCPUs (AMD EPYC).", "ωB97X-D3(BJ) relaxations and vibrations, and single points in four functionals, in PySCF (8 atoms): 587 s on 8 vCPUs (AMD EPYC).", "search for a reaction's path, with the learned potential OrbMol-v2, 2 runs (10 atoms): 356 to 478 s each on 16 vCPUs (AMD EPYC).", "ωB97X-D3(BJ) saddle search and vibrations, and single points in four functionals, in PySCF (10 atoms): 1,528 s on 8 vCPUs (AMD EPYC).", "CCSD(T) in a triple-zeta basis, and MP2 in that and a quadruple-zeta one, in PySCF, 2 runs (8 to 10 atoms): 1,203 to 1,541 s each on 16 vCPUs (AMD EPYC).", "CCSD(T) in a triple-zeta basis, and MP2 in that and a quadruple-zeta one, in PySCF (5 atoms): 122 s on 8 vCPUs (AMD EPYC).", "CCSD(T) in a triple-zeta basis, and MP2 in that and a quadruple-zeta one, in PySCF, 2 runs (2 to 5 atoms): 4 to 63 s each on 4 vCPUs (AMD EPYC)."]}